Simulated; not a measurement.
{"material": "Pm-3m YAg(110) on P2₁/c Sr₂B₂O₅(101)", "family": "metals on semiconductors and insulators", "design": {"substrate": "Sr2B2O5", "film": "YAg", "fit": 1}, "method": "One abrupt interface between two stoichiometric slabs in vacuum, at 0 K, with the film strained to the substrate. Indices are on the axes of each space group's standard setting. Each crystal was relaxed beforehand in r²SCAN+rVV10 in VASP. The learned potential PET-MAD ranked its faces and endings, and with D3 chose the arrangement, and but for magnetic metals and some other magnets set the film's thinning and inner displacements and each slab's far face, which DFT holds as they are. r²SCAN+rVV10 in our DFT code (PAW, 480 eV, dipole correction) relaxed up to 6 Å on each side of the interface, and the same atoms of each slab alone, for up to three pairs of endings. The values are those of the pair with the highest work of separation less the cost of its two cuts, which is the potential's less what the bare slabs gain in DFT. Band edges are those of the unstrained bulk crystals in HSE06, plus any spin–orbit shift from r²SCAN in VASP, lined up by the atoms' potentials in each slab's middle, and followed to the interface along any field there.", "check_against_measurements": {"summary": "The barriers were compared with published measurements on 249 pairs, whatever face was measured and with a pair's two barriers related by its measured gap, and were 0.45 eV off for electrons and 0.53 for holes (root mean square), with the largest misses on wide gaps. Their differences between two substrates under one metal beat predicting none, though for electrons only narrowly without the gaps of over 5 eV, but those between two metals on one substrate didn't: they were 0.44 eV off against 0.38, though 70% of those measured at 0.2 eV or more had the right sign. The works were compared with those of 62 pairs, mostly from liquid drops on ceramics or glass and then raised by 28% (the median by which the solid metals' calculated surface energies exceed their liquids' measured surface tensions), and were 0.76 J/m² too high on average, most of all on nitrides, SiC and diamond, and their differences were worse than predicting none (1.04 against 0.54 J/m²). The dipole is unchecked. Where two metals' barriers were calculated to differ by 0.65 eV or more, the measured difference was typically a third of that, so a ranking of metals is the calculation's, and may not hold in real contacts. The 25 electron barriers that were calculated at 0.6 eV or less, with 1.5 eV or more for holes, were 0.5 eV too low on average. About a fifth of the library was added after this comparison: most of its magnets, ordered alloys and semimetals, every crystal of over 24 atoms, and those with Pr, Nd or a noble gas. Eleven electron barriers with those metals, seven of them Cr's, were then 0.77 eV off, or 0.43 without Cr on BN, which was 2.2 eV too low. Three more were stopped unfinished.", "properties": {"electron barrier": {"bar": "missed, with an error in a change of substrate of 0.63 eV, against a bar of 0.40 and 1.31 for predicting no change", "least_change_taken_as_resolved": "0.65 eV"}, "hole barrier": {"bar": "missed, with an error in a change of substrate of 0.80 eV, against a bar of 0.40 and 1.71 for predicting no change", "least_change_taken_as_resolved": "0.8 eV"}}, "failed": {"a barrier's change between two metals on one substrate": "an error of 0.44 eV, against a bar of 0.40 and 0.38 for predicting no change", "work of separation": "an error in a change of 1.04 J/m², against a bar of 0.45 and 0.54 for predicting no change"}}, "known_limit": "Against measurements of liquid metals on crystals with a gap, this method's works of separation did worse than predicting no change. They are those of ideal, clean faces, and can be many times the measured ones, above all on diamond, SiC and nitrides.", "warnings": ["Only those faces of Sr₂B₂O₅ that have small cells were tried, so it may have one of lower energy.", "Nothing tests how far the two crystals would react in time, or whether this interface could be grown. Other faces, endings or oxygen contents can give very different values."], "caution": "Some of these results are doubtful; see the notes after them.", "substrate": {"formula": "Sr2B2O5", "space_group": "P2_1/c", "lattice_lengths_A": [7.723, 5.335, 11.824], "face": "(101)", "cells_in_the_ending": 1, "outer_planes_before_relaxing": "Sr₂, B₄O₇ at 1.4 Å, O₃ at 1.7 Å, Sr₂ at 2.9 Å (the cut goes through a plane of Sr₃, and leaves it partly filled, with Sr₂)", "on_the_relaxed_bare_face": "each element's outermost atom lies at a depth of 0.0 Å for Sr, 0.7 Å for O and 0.9 Å for B", "hse06_gap_eV": 6.17, "r2scan_rvv10_gap_without_spin_orbit_coupling_eV": 4.93, "spin_orbit_coupling_included": true, "bare_ionisation_energy_eV": 4.38, "bare_electron_affinity_eV": -1.79}, "film": {"formula": "YAg", "space_group": "Pm-3m", "lattice_lengths_A": [3.61, 3.61, 3.61], "face": "(110)", "cells_in_the_ending": 1, "outer_planes_before_relaxing": "YAg, YAg at 2.6 Å", "on_the_relaxed_bare_face": "each element's outermost atom lies at a depth of 0.0 Å for Y and 0.1 Å for Ag", "note": "The lattice lengths are the unstrained crystal's, and the bare levels the strained film's.", "bare_work_function_eV": 3.4}, "fit": "4 cells of YAg(110) on 1 of Sr₂B₂O₅(101), with [1-10] along [010], in 77.4 Å² and 148 atoms; the film is strained by +4.5% and +0.5% in the plane and −1.9% along its normal", "values": {"electron_barrier_eV": 0.74, "hole_barrier_eV": 5.43, "work_of_separation_J_per_m2": 1.1, "shortest_distance_across_A": 2.28, "interface_dipole_eV": 4.45}, "standard_errors": {"electron_barrier_eV": 0.13, "hole_barrier_eV": 0.13, "interface_dipole_eV": 0.13}, "definitions": {"electron_barrier_eV": "The substrate's conduction edge less the Fermi level.", "hole_barrier_eV": "The Fermi level less the substrate's valence edge.", "work_of_separation_J_per_m2": "The energy to part the interface into two relaxed slabs, with the film still strained.", "shortest_distance_across_A": "The shortest distance between an atom of the substrate and one of the film.", "interface_dipole_eV": "How far joining raises the film's levels against the substrate's, from where a common vacuum level puts them.", "standard_errors": "Rough allowances for tied endings, a field in a slab, charge in r²SCAN's bands or a semimetal's gap on the k-mesh. They aren't statistical, and leave out the method's own error."}, "search": ["the learned potential PET-MAD, with D3's dispersion, relaxed 32 placings, and has a work of separation of 1.18 J/m² for this one", "Sr₂B₂O₅ ends, before relaxing and in one cell of its face, in Sr₂, B₄O₇ at 1.4 Å, O₃ at 1.7 Å, Sr₂ at 2.9 Å (the cut goes through a plane of Sr₃, and leaves it partly filled, with Sr₂)", "YAg ends, before relaxing and in one cell of its face, in YAg, YAg at 2.6 Å"], "other_endings": [], "bonding": "shortest distance across 2.28 Å (Y–O, the film's atom first); contacts within 1.17 times their covalent radii and 0.7 Å of both atoms' shortest: Y–O 5.2 per nm² at 2.28–2.35 Å, Ag–Sr 2.6 per nm² at 2.87–2.89 Å", "structure": {"cell_A": [[5.335, 0.0, 0.0], [0.0, 14.506, 0.0], [0.0, 0.0, 43.2]], "symbols": "Sr Sr O O O B O B O B O O B O O O Sr Sr Sr Sr O O O B O O B B O O B O O O Sr Sr Sr Sr O O O B O O B B O O B O O O Sr Sr Sr Sr O O O B O B O B O O B O O O Sr Sr Sr Sr O O O B O O B B O O B O O O Sr Sr Sr Sr O O O B O O B B O O B O O O Sr Sr Y Ag Y Ag Y Ag Y Ag Y Ag Y Ag Y Ag Y Ag Y Ag Y Ag Y Ag Y Ag Y Ag Y Ag Y Ag Y Ag Y Ag Y Ag Y Ag Y Ag", "substrate_atoms": 108, "positions_from_the_learned_potential_A": [[2.32, 1.51, 6.58], [0.43, 8.92, 6.66], [4.33, 10.72, 7.34], [3.53, 14.15, 7.35], [3.63, 3.14, 7.55], [4.85, 14.01, 7.54], [3.29, 5.43, 7.86], [0.07, 11.4, 7.79], [4.11, 7.59, 7.54], [3.02, 6.79, 7.7], [1.24, 10.74, 8.08], [0.1, 12.79, 7.97], [2.72, 4.13, 7.76], [0.41, 0.54, 7.48], [1.4, 3.88, 7.87], [1.78, 7.34, 7.82], [3.05, 9.41, 9.04], [5.21, 2.28, 9.2], [0.22, 5.84, 9.12], [2.19, 13.26, 9.28], [3.58, 0.94, 10.48], [4.2, 4.12, 10.58], [4.8, 7.73, 10.59], [2.86, 4.1, 10.72], [4.76, 10.04, 10.8], [3.78, 12.13, 10.71], [2.36, 1.45, 10.68], [4.96, 11.45, 10.83], [1.22, 0.7, 10.68], [2.11, 2.86, 10.8], [0.22, 8.84, 10.81], [2.05, 5.19, 10.88], [1.56, 8.9, 10.98], [0.8, 12.05, 11.06], [4.85, 14.07, 12.09], [2.91, 7.13, 12.23], [2.43, 10.83, 12.4], [0.48, 3.89, 12.54], [4.52, 5.9, 13.63], [3.74, 9.05, 13.68], [3.18, 12.74, 13.79], [5.09, 9.1, 13.84], [3.22, 0.55, 13.84], [4.2, 2.66, 13.86], [0.37, 6.5, 13.86], [3.04, 1.96, 13.91], [1.54, 5.8, 13.91], [0.55, 7.91, 13.93], [2.42, 13.86, 13.93], [0.51, 10.23, 13.98], [1.07, 13.92, 14.09], [1.85, 2.56, 14.14], [3.15, 4.57, 15.23], [5.09, 12.13, 15.37], [0.24, 1.34, 15.54], [2.19, 8.9, 15.68], [3.49, 10.91, 16.77], [4.26, 14.05, 16.83], [4.83, 3.24, 16.93], [2.92, 14.11, 16.98], [4.78, 5.56, 16.99], [2.3, 11.51, 17.0], [3.8, 7.67, 17.0], [4.96, 6.97, 17.05], [1.13, 10.8, 17.05], [2.12, 12.92, 17.07], [0.25, 4.37, 17.07], [2.16, 0.73, 17.12], [1.6, 4.42, 17.23], [0.82, 7.57, 17.28], [4.85, 9.58, 18.37], [2.91, 2.64, 18.51], [2.43, 6.34, 18.68], [0.48, 13.91, 18.82], [4.59, 1.38, 19.87], [3.68, 4.57, 20.04], [3.16, 8.32, 20.03], [5.01, 4.62, 20.3], [3.13, 10.64, 20.1], [4.14, 12.74, 20.17], [0.39, 2.04, 20.15], [2.99, 12.03, 20.33], [1.59, 1.42, 20.35], [0.5, 3.45, 20.16], [2.38, 9.42, 20.22], [0.41, 5.69, 20.73], [1.04, 9.42, 20.44], [1.86, 12.6, 20.84], [3.3, 0.24, 21.57], [4.84, 7.76, 21.71], [0.06, 11.22, 21.74], [2.16, 4.05, 21.9], [3.19, 6.23, 22.78], [3.47, 9.76, 22.92], [4.82, 13.13, 23.1], [2.28, 9.36, 23.39], [5.28, 0.88, 23.08], [4.09, 2.89, 22.87], [2.15, 6.77, 23.45], [5.15, 2.23, 23.41], [1.38, 6.02, 24.3], [1.72, 8.08, 23.17], [0.27, 14.12, 23.59], [1.41, 10.22, 24.06], [1.35, 13.91, 24.4], [0.78, 2.88, 24.14], [4.55, 4.9, 24.24], [3.01, 12.05, 24.12], [1.2, 9.87, 36.62], [3.86, 11.68, 36.51], [3.87, 9.86, 34.14], [1.19, 11.68, 34.22], [1.21, 9.86, 31.66], [3.87, 11.68, 31.66], [3.84, 9.83, 29.13], [1.16, 11.56, 29.0], [1.06, 9.91, 26.31], [3.85, 11.73, 26.95], [1.2, 13.49, 36.62], [3.86, 0.8, 36.51], [3.87, 13.49, 34.14], [1.19, 0.8, 34.22], [1.21, 13.49, 31.66], [3.87, 0.8, 31.66], [3.83, 13.5, 29.23], [1.21, 0.91, 29.02], [1.11, 13.56, 26.63], [3.85, 0.77, 26.86], [1.2, 2.61, 36.62], [3.86, 4.43, 36.51], [3.87, 2.61, 34.14], [1.19, 4.42, 34.22], [1.21, 2.61, 31.66], [3.87, 4.42, 31.66], [3.89, 2.57, 29.21], [1.23, 4.33, 28.99], [1.27, 2.62, 26.35], [3.9, 4.39, 27.03], [1.2, 6.24, 36.62], [3.86, 8.05, 36.51], [3.87, 6.23, 34.14], [1.19, 8.05, 34.22], [1.21, 6.24, 31.66], [3.87, 8.05, 31.66], [3.93, 6.26, 29.23], [1.19, 8.17, 28.98], [1.39, 6.27, 26.6], [3.98, 7.93, 26.78]], "relaxed_positions_A": [[2.32, 1.51, 6.58], [0.43, 8.92, 6.66], [4.33, 10.72, 7.34], [3.53, 14.15, 7.35], [3.63, 3.14, 7.55], [4.85, 14.01, 7.54], [3.29, 5.43, 7.86], [0.07, 11.4, 7.79], [4.11, 7.59, 7.54], [3.02, 6.79, 7.7], [1.24, 10.74, 8.08], [0.1, 12.79, 7.97], [2.72, 4.13, 7.76], [0.41, 0.54, 7.48], [1.4, 3.88, 7.87], [1.78, 7.34, 7.82], [3.05, 9.41, 9.04], [5.21, 2.28, 9.2], [0.22, 5.84, 9.12], [2.19, 13.26, 9.28], [3.58, 0.94, 10.48], [4.2, 4.12, 10.58], [4.8, 7.73, 10.59], [2.86, 4.1, 10.72], [4.76, 10.04, 10.8], [3.78, 12.13, 10.71], [2.36, 1.45, 10.68], [4.96, 11.45, 10.83], [1.22, 0.7, 10.68], [2.11, 2.86, 10.8], [0.22, 8.84, 10.81], [2.05, 5.19, 10.88], [1.56, 8.9, 10.98], [0.8, 12.05, 11.06], [4.85, 14.07, 12.09], [2.91, 7.13, 12.23], [2.43, 10.83, 12.4], [0.48, 3.89, 12.54], [4.52, 5.9, 13.63], [3.74, 9.05, 13.68], [3.18, 12.74, 13.79], [5.09, 9.1, 13.84], [3.22, 0.55, 13.84], [4.2, 2.66, 13.86], [0.37, 6.5, 13.86], [3.04, 1.96, 13.91], [1.54, 5.8, 13.91], [0.55, 7.91, 13.93], [2.42, 13.86, 13.93], [0.51, 10.23, 13.98], [1.07, 13.92, 14.09], [1.85, 2.56, 14.14], [3.15, 4.57, 15.23], [5.09, 12.13, 15.37], [0.24, 1.34, 15.54], [2.19, 8.9, 15.68], [3.49, 10.91, 16.77], [4.26, 14.05, 16.83], [4.83, 3.24, 16.93], [2.92, 14.11, 16.98], [4.78, 5.56, 16.99], [2.3, 11.51, 17.0], [3.8, 7.67, 17.0], [4.96, 6.97, 17.05], [1.13, 10.8, 17.05], [2.12, 12.92, 17.07], [0.25, 4.37, 17.07], [2.16, 0.73, 17.12], [1.6, 4.42, 17.23], [0.82, 7.57, 17.28], [4.85, 9.58, 18.37], [2.91, 2.64, 18.51], [2.43, 6.34, 18.68], [0.48, 13.91, 18.82], [4.57, 1.39, 19.83], [3.67, 4.55, 20.0], [3.18, 8.33, 19.98], [5.0, 4.62, 20.25], [3.14, 10.65, 20.03], [4.13, 12.76, 20.13], [0.38, 2.04, 20.11], [2.98, 12.05, 20.26], [1.58, 1.41, 20.28], [0.51, 3.45, 20.14], [2.4, 9.43, 20.18], [0.39, 5.71, 20.64], [1.05, 9.43, 20.4], [1.83, 12.61, 20.7], [3.28, 0.26, 21.59], [4.83, 7.76, 21.76], [0.09, 11.24, 21.75], [2.14, 4.06, 21.94], [3.21, 6.19, 22.73], [3.49, 9.79, 22.81], [4.76, 13.17, 23.03], [2.3, 9.37, 23.32], [5.35, 0.88, 22.98], [4.1, 2.85, 22.79], [2.17, 6.76, 23.39], [5.17, 2.22, 23.35], [1.36, 6.0, 24.2], [1.77, 8.07, 23.1], [0.27, 14.11, 23.53], [1.43, 10.22, 23.98], [1.34, 13.84, 24.33], [0.78, 2.89, 24.09], [4.52, 4.87, 24.25], [3.07, 12.02, 24.18], [1.2, 9.88, 36.53], [3.86, 11.69, 36.42], [3.87, 9.87, 34.05], [1.19, 11.69, 34.13], [1.21, 9.88, 31.57], [3.87, 11.69, 31.57], [3.82, 9.82, 29.07], [1.15, 11.56, 28.95], [1.07, 9.86, 26.27], [3.92, 11.71, 26.92], [1.2, 13.51, 36.53], [3.86, 0.81, 36.42], [3.87, 13.5, 34.05], [1.19, 0.81, 34.13], [1.21, 13.5, 31.57], [3.87, 0.81, 31.57], [3.83, 13.52, 29.14], [1.22, 0.92, 28.99], [1.11, 13.59, 26.58], [3.85, 0.83, 26.76], [1.2, 2.63, 36.53], [3.86, 4.44, 36.42], [3.87, 2.62, 34.05], [1.19, 4.44, 34.13], [1.21, 2.62, 31.57], [3.87, 4.44, 31.57], [3.89, 2.57, 29.14], [1.23, 4.33, 28.94], [1.23, 2.62, 26.32], [3.82, 4.36, 26.98], [1.2, 6.25, 36.53], [3.86, 8.07, 36.42], [3.87, 6.25, 34.05], [1.19, 8.06, 34.13], [1.21, 6.25, 31.57], [3.87, 8.06, 31.57], [3.94, 6.29, 29.12], [1.18, 8.17, 28.95], [1.38, 6.32, 26.51], [3.94, 8.0, 26.64]], "largest_force_eV_per_A": 0.036}, "notes_on_the_results": {"warnings": ["The slab of Sr₂B₂O₅ carries a field, by which its levels are put 0.89 eV lower at the interface than in its middle. The values are less sure for that.", "Sr₂B₂O₅'s bare levels, and so the dipole, are those of its partly filled plane, and may be far from a real surface's. So may the line-up, where the crystals hardly bond."]}, "run_times": ["structure search with the learned potential PET-MAD and D3 (148 atoms): 371 s on 16 vCPUs (AMD EPYC).", "r²SCAN+rVV10 potentials and edges of a bulk crystal in our DFT code (36 atoms): 8 s on 16 vCPUs (AMD EPYC).", "HSE06 band edges of a bulk crystal in our DFT code (36 atoms): 28 s on 60 vCPUs (AMD EPYC).", "r²SCAN+rVV10 relaxation of a slab in our DFT code (148 atoms): 3,289 s on 16 vCPUs (Intel Xeon).", "r²SCAN+rVV10 single point of a slab in our DFT code, 2 runs (40 to 148 atoms): 149 to 4,614 s each on 16 vCPUs (Intel Xeon).", "r²SCAN+rVV10 relaxation of a slab in our DFT code, 2 runs (40 to 108 atoms): 104 to 149 s each on 16 vCPUs (Intel Xeon).", "r²SCAN+rVV10 single point of a slab in our DFT code (108 atoms): 209 s on 16 vCPUs (Intel Xeon)."]}